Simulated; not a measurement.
{"formula": "MgHf3Ni8", "space_group": "R3m", "property": "orbital make-up of the electronic states", "method": {"name": "r²SCAN, with Löwdin's projections of the states", "program": "our DFT code", "known_error": "In our tests on 61 crystals, our DFT code and VASP agreed within 0.05 eV on a centre and 1 point on a share nine times in ten, but another choice of orbitals often changes a share by 10 to 60% of itself, and typically moves a centre by 0.1 eV, or by 0.3 for an early metal's d and 0.7 for a metal's p."}, "notes": ["Our DFT code projects the states on free atoms' orbitals, made orthogonal by Löwdin's method, and our own script averages over energy, so counts and shares are approximate.", "A shell's centre is the mean energy of the middle 80% of its filled states, over all its element's atoms, and its marks are the means around their 10% and 90% points. Its count includes its share of the bonds, so a formally empty shell has one too.", "Energies are from the Fermi level, and states are counted down to −12 eV, or −17 for Hf 5d. A shell may have gaps between its marks, so its centre is a mean and needn't be a level. Weight in a distant band can pull a mark far out, and the centre too.", "Densities of states are of both spins, and are converged to about 5%, except beside narrow peaks and in dips. Those at the Fermi level are averaged over about 0.1 eV, so beside a steep edge they take in its tail.", "The rest of the states lies in shells that aren't named, such as most elements' outer s, or in no orbital, as between the atoms. Most metals' empty p shells aren't projected on, so their neighbours' counts and shares take in part of that weight.", "These states are calculated without spin–orbit coupling, which would split Hf 5d."], "values": {"filled_shells": {"Hf 5d": {"electrons_per_atom": 3.2, "centre_eV": -2.85, "lower_mark_eV": -5.0, "upper_mark_eV": -0.6}, "Ni 3d": {"electrons_per_atom": 8.8, "centre_eV": -2.22, "lower_mark_eV": -3.8, "upper_mark_eV": -0.8}}, "states_at_the_fermi_level_per_eV_per_atom": 0.54, "mean_states_per_eV_per_atom_in_ranges_from_the_fermi_level": {"−1.5 to 0 eV": 1.46, "−0.3 to 0 eV": 0.7, "0 to 0.3 eV": 0.62, "0 to 1.5 eV": 0.77}, "shares_at_the_fermi_level_percent": {"Ni 3d": 59, "Hf 5d": 19, "the rest": 22}, "states_at_the_fermi_level_per_eV_per_atom_of_its_element": {"Hf 5d": 0.42, "Ni 3d": 0.47}}, "structure": {"cell": {"a": 4.82, "c": 23.666}, "sites": [["Mg", "3a", 0, 0, 0], ["Hf", "3a", 0, 0, 0.1232], ["Hf", "3a", 0, 0, 0.5062], ["Hf", "3a", 0, 0, 0.6326], ["Ni", "3a", 0, 0, 0.3162], ["Ni", "3a", 0, 0, 0.8157], ["Ni", "9b", 0.1651, 0.8349, 0.3997], ["Ni", "9b", 0.1677, 0.8323, 0.8981]], "relaxed_in": "r²SCAN", "starting_structure": "a guess, made by putting other elements into a known structure and scaling its cell"}, "ground_state": {"method": "r²SCAN", "program": "our DFT code", "energy_above_hull_meV_per_atom": 30, "magnetic_order": "none"}, "notes_on_the_results": {"notes": ["Within 1.5 eV of the Fermi level the density of states, per eV and atom and averaged over about 0.1 eV, is highest (2.85) at −1.35 eV. It stays above half of that from −1.58 to −0.93 eV, which reaches beyond those 1.5 eV. Within 1.5 eV of the Fermi level it is lowest (0.35) at +0.45 eV."]}, "run_times": {"this_property": ["Our DFT code, r²SCAN single point with density of states (12 atoms, 9×9×9 k-mesh, 16×16×16 k-mesh for the density of states): 3.0 min on 16 vCPUs (Intel Xeon)."]}}